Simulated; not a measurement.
{"property": "wetting of a surface by a metal: the energies of its first pseudomorphic layers", "metal": "Ir", "substrate": "Hf(0001)", "series": ["Whole layers on Hf(0001), by the metal", "Whole layers of Ir, by the substrate"], "slab": "The slab was cut from the bulk crystal, and its lowest 2 atoms are held. Its cell has 8 atoms.", "method": "Plane-wave PAW DFT, with a dipole correction, a 15×15 k-mesh and 0.15 eV of Gaussian smearing, from which the energies are extrapolated to none. r²SCAN+rVV10 (cutoff 570 eV) chose the structures. PBEsol (420 eV), rev-vdW-DF2 (420 eV) and RPBE (420 eV) relaxed those again wherever they give a value, with no wider search. Each of these has its own lattice constant, with r²SCAN+rVV10's c/a. In the DFT code each final energy had a search for lower electronic states with collinear spins, which doesn't try every magnetic order. There is no spin–orbit, zero-point or thermal term, and no vibrations were calculated. The free atom is in each method's lowest state, which needn't be the real atom's.", "search": "Each layer has one atom in the face's smallest cell. It was relaxed from each deep hollow of the best stack so far. Each method then relaxed the best again from a shifted start with no symmetry, while the other places may be saddles. The buried layer began as the first, with its atom and the substrate's top one swapped. The face's smallest cell allows nothing with a longer period, such as a slightly denser or looser layer, a dislocation, a ripple, or an alloy or antiferromagnetic order within a layer, any of which could lie lower. The clean face is unreconstructed too, which favours wetting where the real one reconstructs.", "definitions": "A layer's energy is the best stack's with it less the best without it, for each atom, over the unstrained bulk metal. If the first is negative, a whole layer is lower than large islands on this bare surface, so the metal wets it in equilibrium. If it's positive, this pseudomorphic layer alone doesn't wet.", "known_errors": "This method missed our own mark against measurements. In r²SCAN+rVV10 the first layer's sign gave the observed growth in 29 of 35 pairs, and wrongly said 'wets' in 1 and 'does not wet' in 5, while guessing that metals alone are wetted gets 29. Most of the latter misses are cobalt's. Real growth needn't be in equilibrium, and no nitride or carbide was among those pairs. On twelve of their own faces, metals' layers, which should be zero, were within 0.04 eV of it (about 1% of their cohesive energies). The smallest cell can hold a layer that isn't stable. Growing a stack layer by layer can miss a lower one. ", "doubts": ["Some of these results are doubtful; see the notes after them."], "layers'_energies_over_the_bulk_metal_eV": {"layer 1": {"r²SCAN+rVV10": -0.42, "PBEsol": -0.29, "rev-vdW-DF2": -0.41, "RPBE": -0.55}, "layer 2": {"r²SCAN+rVV10": 1.84, "PBEsol": 1.79, "rev-vdW-DF2": 1.7, "RPBE": 1.74}, "layer 3": {"r²SCAN+rVV10": 0.67, "PBEsol": 0.74, "rev-vdW-DF2": 0.67, "RPBE": 0.61}}, "agreement_on_the_sign": {"layer 1": "all 4 methods agree", "layer 2": "all 4 methods agree", "layer 3": "all 4 methods agree"}, "first_layer's_change_of_the_surface_energy_J_per_m2": {"r²SCAN+rVV10": -0.77, "PBEsol": -0.53, "rev-vdW-DF2": -0.76, "RPBE": -0.98}, "first_layer's_binding_against_free_atoms_eV": {"r²SCAN+rVV10": 8.0, "PBEsol": 8.66, "rev-vdW-DF2": 8.12, "RPBE": 7.08}, "first_layer_buried_under_the_substrate's_top_layer_over_lying_on_it_eV": {"r²SCAN+rVV10": -0.45, "PBEsol": -0.43, "rev-vdW-DF2": -0.4, "RPBE": -0.32}, "free_atom's_unpaired_electrons": {"r²SCAN+rVV10": 3.0, "PBEsol": 3.0, "rev-vdW-DF2": 3.0, "RPBE": 3.0}, "bulk_metal_cohesive_energy_eV": {"r²SCAN+rVV10": 7.58, "PBEsol": 8.38, "rev-vdW-DF2": 7.71, "RPBE": 6.53}, "in_r²SCAN+rVV10": {"surface_cell_ang": [[3.186, 0.0], [1.593, 2.759]], "bulk_metal": "fcc, with a = 3.834 Å", "principal_strains_of_the_layers_percent": {"against its own fcc (111)": [17.5, 17.5]}, "clean_slab": {"work_function_eV": 4.35}, "with 1 layer": {"neighbours_beneath_from_the_first_layer_up": ["3 Hf at 2.58 Å"], "top_layer's_other_places_over_this_one_eV": {"3 Hf at 2.57 Å, and straight above Hf at a depth of 4.42 Å": 0.12}, "Hirshfeld_moments_from_the_first_layer_up_muB": [0.1], "top_layer's_d_band_centre_within_-10_to_8_eV_of_the_Fermi_level_eV": -1.64, "work_function_eV": 4.36, "atoms_ang": ["Hf 0.000 0.000 2.000", "Hf 3.186 1.840 4.513", "Hf 0.000 0.000 7.078", "Hf 3.186 1.840 9.570", "Hf 0.000 0.000 12.104", "Hf 3.186 1.840 14.600", "Hf 0.000 0.000 17.123", "Hf 3.186 1.840 19.720", "Ir 6.372 3.679 21.527"]}, "with 2 layers": {"neighbours_beneath_from_the_first_layer_up": ["3 Hf at 2.69 Å", "2 Ir at 2.64 Å and 1 Ir at 2.65 Å, and straight above Hf at a depth of 3.86 Å"], "top_layer's_other_places_over_this_one_eV": {"3 Ir at 2.67 Å, and straight above Hf at a depth of 6.46 Å": 0.3}, "Hirshfeld_moments_from_the_first_layer_up_muB": [0.49, 1.38], "top_layer's_d_band_centre_within_-10_to_8_eV_of_the_Fermi_level_eV": -1.59, "work_function_eV": 5.17, "atoms_ang": ["Hf 0.000 0.000 2.000", "Hf 3.186 1.840 4.513", "Hf 0.001 0.001 7.076", "Hf 3.188 1.840 9.571", "Hf 0.002 0.001 12.095", "Hf 3.189 1.841 14.598", "Hf 0.003 0.002 17.116", "Hf 3.189 1.841 19.683", "Ir 6.375 3.681 21.644", "Ir 7.968 4.600 23.544"]}, "with 3 layers": {"neighbours_beneath_from_the_first_layer_up": ["3 Hf at 2.70 Å", "3 Ir at 2.65 Å, and straight above Hf at a depth of 3.88 Å", "3 Ir at 2.57 Å, and straight above Ir at a depth of 3.69 Å"], "top_layer's_other_places_over_this_one_eV": {"3 Ir at 2.57 Å, and straight above Hf at a depth of 8.24 Å": 0.23}, "Hirshfeld_moments_from_the_first_layer_up_muB": [0.07, 0.86, 1.12], "top_layer's_d_band_centre_within_-10_to_8_eV_of_the_Fermi_level_eV": -1.9, "work_function_eV": 4.95, "atoms_ang": ["Hf 0.000 0.000 2.000", "Hf 3.186 1.840 4.513", "Hf -0.001 0.000 7.076", "Hf 3.185 1.839 9.571", "Hf -0.002 0.000 12.098", "Hf 3.184 1.839 14.598", "Hf -0.003 0.000 17.128", "Hf 3.183 1.839 19.664", "Ir 6.370 3.678 21.637", "Ir 7.962 4.598 23.543", "Ir 11.149 6.438 25.331"]}, "with the buried layer": {"top_atoms_ang": ["Hf 3.186 1.840 14.607", "Hf 0.000 0.000 17.130", "Ir 3.186 1.839 19.208", "Hf 4.779 2.759 21.034"]}}, "notes_on_the_results": {"doubts": ["The clean slab is magnetic in r²SCAN+rVV10 and RPBE, which may be an artefact, and the energies there include whatever of that magnetism the metal quenches."]}, "run_times": ["r²SCAN+rVV10 relaxation of a bulk metal in the DFT code, 2 runs (1 to 2 atoms): 12 to 16 s each on 8 vCPUs (AMD EPYC).", "r²SCAN+rVV10 relaxation of a clean slab (8 atoms): 300 s on 16 vCPUs (AMD EPYC).", "r²SCAN+rVV10 relaxation of whole layers, with the search for lower states, in the DFT code, 8 runs (9 to 11 atoms): 376 to 2,284 s each on 8 vCPUs (AMD EPYC).", "r²SCAN+rVV10 relaxation of whole layers from a shifted start, with no symmetry, in the DFT code, 4 runs (9 to 11 atoms): 224 to 409 s each on 8 vCPUs (AMD EPYC).", "PBEsol relaxation of a bulk metal in the DFT code, 2 runs (1 to 2 atoms): 8 to 10 s each on 8 vCPUs (AMD EPYC).", "PBEsol relaxation of a clean slab (8 atoms): 28 s on 16 vCPUs (AMD EPYC).", "PBEsol relaxation of whole layers, with the search for lower states, in the DFT code, 4 runs (9 to 11 atoms): 182 to 269 s each on 8 vCPUs (AMD EPYC, Intel Xeon).", "PBEsol relaxation of whole layers from a shifted start, with no symmetry, in the DFT code, 4 runs (9 to 11 atoms): 57 to 216 s each on 8 vCPUs (AMD EPYC).", "rev-vdW-DF2 relaxation of a bulk metal in the DFT code, 2 runs (1 to 2 atoms): 7 to 12 s each on 8 vCPUs (AMD EPYC).", "rev-vdW-DF2 relaxation of a clean slab (8 atoms): 25 s on 16 vCPUs (AMD EPYC).", "rev-vdW-DF2 relaxation of whole layers, with the search for lower states, in the DFT code, 4 runs (9 to 11 atoms): 172 to 275 s each on 8 vCPUs (AMD EPYC).", "rev-vdW-DF2 relaxation of whole layers from a shifted start, with no symmetry, in the DFT code, 4 runs (9 to 11 atoms): 75 to 184 s each on 8 vCPUs (AMD EPYC).", "RPBE relaxation of a bulk metal in the DFT code, 2 runs (1 to 2 atoms): 9 to 22 s each on 8 vCPUs (AMD EPYC).", "RPBE relaxation of a clean slab (8 atoms): 32 s on 16 vCPUs (AMD EPYC).", "RPBE relaxation of whole layers, with the search for lower states, in the DFT code, 4 runs (9 to 11 atoms): 154 to 333 s each on 8 vCPUs (AMD EPYC).", "RPBE relaxation of whole layers from a shifted start, with no symmetry, in the DFT code, 4 runs (9 to 11 atoms): 106 to 227 s each on 8 vCPUs (AMD EPYC).", "r²SCAN+rVV10 single point of a clean slab, with the search for lower states, in the DFT code (8 atoms): 324 s on 16 vCPUs (AMD EPYC).", "r²SCAN+rVV10 states of a free atom in the DFT code (1 atoms): 242 s on 8 vCPUs (AMD EPYC).", "PBEsol single point of a clean slab, with the search for lower states, in the DFT code (8 atoms): 90 s on 16 vCPUs (AMD EPYC).", "PBEsol states of a free atom in the DFT code (1 atoms): 30 s on 8 vCPUs (AMD EPYC).", "rev-vdW-DF2 single point of a clean slab, with the search for lower states, in the DFT code (8 atoms): 69 s on 16 vCPUs (AMD EPYC).", "rev-vdW-DF2 states of a free atom in the DFT code (1 atoms): 164 s on 8 vCPUs (AMD EPYC).", "RPBE single point of a clean slab, with the search for lower states, in the DFT code (8 atoms): 120 s on 16 vCPUs (AMD EPYC).", "RPBE states of a free atom in the DFT code (1 atoms): 49 s on 8 vCPUs (AMD EPYC)."]}